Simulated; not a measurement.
{"subject": "Segregation of Zr to the Σ9 (114)[1-10] symmetric tilt boundary of Cu (fcc)", "series": ["Guests at the Σ9 (114)[1-10] symmetric tilt boundary of Cu (fcc), in which the guest changes", "Zr at the grain boundaries of Cu (fcc), in which the boundary changes", "Zr at the Σ9 (114)[1-10] symmetric tilt boundary of fcc metals, in which the host changes"], "method": "Plane-wave PAW r²SCAN, at a cutoff of 450 eV, with no spin–orbit coupling, zero-point energy or entropy. The periodic cell has 216 sites and one guest for every 1.08 nm² of the boundary, 10.1 Å from its images. Its size is fixed, and its second boundary, whose atoms are held, is 11.5 Å away. The learned potential PET-MAD proposed forms at the boundary from 24 starts. r²SCAN relaxed 7 of those forms, mostly the likeliest to be lowest. The perfect crystal, in a cell of 108 sites, was searched likewise. The starts had the guest both on sites and in holes, and an atom that it replaces goes to the perfect crystal. A guest beside a vacancy wasn't tried, and a large one may lie lower there. Relaxations ran to 0.015 eV/Å, looser than the program's default, on 4 k-points with a Gaussian smearing of 0.25 eV. Each energy is a single point on 24 k-points, at a smearing of 0.15 eV, with a search for lower electronic states, extrapolated to no smearing. In those the program solves a few k-points and interpolates to the rest, which isn't its default, and the search's trials take a coarser mesh. The other cells' meshes are about as dense. The other methods are such single points on r²SCAN's lowest structures, scaled to their own volume of Cu: PBEsol (360 eV, lengths × 0.9964) and RPBE (360 eV, lengths × 1.0269). Neighbours are an element's atoms up to 1.25 times as far as its nearest. A segregation energy is a form's energy less that of the guest's lowest form in the perfect crystal, so a negative one means that the boundary binds it. Whether the guest would dissolve or precipitate isn't tested.", "known_errors": "In our tests on 14 cases in metals, twice the area moved the lowest segregation energy by 0.04 eV on average (6% of the mean size, and at most 0.20 eV), and the change in the work of separation by 0.05 eV on average (5% of the mean size, and at most 0.39 eV). Harder searches on other potentials found a form over 0.05 eV lower, in the bulk or at the boundary, in none of 40 random cases, and on the faces in 1 of 40.", "lab_check": "This sort missed its lab check, of segregation energies in metals. Differences between guests' enthalpies in one metal were off by 0.43 eV, or 139% of their measured size. The median of three of our higher-energy boundaries stood for a polycrystal. Ours is the lowest site's energy at 0 K, while a measurement is made hot, and averages over many sites.", "clean_boundary": {"method": "r²SCAN", "crystal": "fcc", "sigma": 9, "disorientation_deg": 38.94, "energy_J_m2": 0.664, "excess_volume_A": 0.12, "work_of_separation_J_m2": 3.12, "roomiest_hole_radius_A": 1.9, "roomiest_hole_radius_in_the_bulk_A": 1.79, "repeat_in_coincidence_cells": 1, "found_by": "A search of 12,279 trials on interatomic potentials, ranked by the learned PET-MAD, varied the grains' slide, the boundary's number of atoms and its repeat, at the crystal's composition. r²SCAN relaxed the lowest candidates, and this is the lowest of those that ended soundly, or the simplest that ties with it."}, "in_the_perfect_crystal": [{"form": "in place of Cu", "r²SCAN": {"site_without_the_guest": {"neighbours": "12 Cu at a mean 2.53 Å", "Voronoi_volume_A3": 11.4}, "guest_to_neighbours_A": {"Cu": [2.63, 2.63, 2.63, 2.63, 2.63, 2.63, 2.63, 2.63, 2.63, 2.63, 2.63, 2.63]}, "guest_Voronoi_volume_A3": 12.9, "largest_move_of_the_host_A": 0.11, "guest_Bader_charge_e": 1.51}}], "at_the_boundary": [{"form": "in place of Cu, 2.0 Å from the plane (the roomiest site)", "such_places_per_nm2": 7.37, "r²SCAN": {"site_without_the_guest": {"neighbours": "13 Cu at a mean 2.64 Å", "Voronoi_volume_A3": 12.6}, "guest_to_neighbours_A": {"Cu": [2.64, 2.64, 2.71, 2.72, 2.75, 2.75, 2.76, 2.77, 2.77, 2.78, 2.78, 2.78, 2.78]}, "guest_Voronoi_volume_A3": 14.2, "largest_move_of_the_host_A": 0.18, "guest_Bader_charge_e": 1.58, "segregation_energy_eV": -0.95}}, {"form": "in place of Cu, 3.6 Å from the plane", "such_places_per_nm2": 7.37, "r²SCAN": {"site_without_the_guest": {"neighbours": "12 Cu at a mean 2.56 Å", "Voronoi_volume_A3": 11.7}, "guest_to_neighbours_A": {"Cu": [2.54, 2.63, 2.63, 2.63, 2.64, 2.64, 2.7, 2.7, 2.72, 2.72, 2.74, 2.74]}, "guest_Voronoi_volume_A3": 13.4, "largest_move_of_the_host_A": 0.2, "guest_Bader_charge_e": 1.52, "segregation_energy_eV": -0.28}}, {"form": "in place of Cu, 1.0 Å from the plane", "such_places_per_nm2": 7.37, "r²SCAN": {"site_without_the_guest": {"neighbours": "12 Cu at a mean 2.55 Å", "Voronoi_volume_A3": 11.6}, "guest_to_neighbours_A": {"Cu": [2.56, 2.56, 2.61, 2.62, 2.62, 2.65, 2.65, 2.73, 2.74, 2.74, 2.77, 2.77]}, "guest_Voronoi_volume_A3": 13.4, "largest_move_of_the_host_A": 0.21, "guest_Bader_charge_e": 1.53, "segregation_energy_eV": -0.23}}, {"form": "in place of Cu, on the plane", "such_places_per_nm2": 7.37, "r²SCAN": {"site_without_the_guest": {"neighbours": "12 Cu at a mean 2.54 Å", "Voronoi_volume_A3": 11.5}, "guest_to_neighbours_A": {"Cu": [2.55, 2.55, 2.6, 2.61, 2.61, 2.61, 2.68, 2.68, 2.71, 2.71, 2.77, 2.77]}, "guest_Voronoi_volume_A3": 13.2, "largest_move_of_the_host_A": 0.17, "guest_Bader_charge_e": 1.5, "segregation_energy_eV": -0.04}}, {"form": "in place of Cu, 0.6 Å from the plane", "such_places_per_nm2": 7.37, "r²SCAN": {"site_without_the_guest": {"neighbours": "11 Cu at a mean 2.51 Å", "Voronoi_volume_A3": 11.6}, "guest_to_neighbours_A": {"Cu": [2.58, 2.59, 2.59, 2.59, 2.61, 2.61, 2.62, 2.63, 2.68, 2.68, 2.8]}, "guest_Voronoi_volume_A3": 13.5, "largest_move_of_the_host_A": 0.28, "guest_Bader_charge_e": 1.52, "segregation_energy_eV": -0.03}}, {"form": "in place of Cu, 3.2 Å from the plane", "such_places_per_nm2": 7.37, "r²SCAN": {"site_without_the_guest": {"neighbours": "12 Cu at a mean 2.53 Å", "Voronoi_volume_A3": 11.4}, "guest_to_neighbours_A": {"Cu": [2.61, 2.61, 2.61, 2.61, 2.61, 2.61, 2.65, 2.65, 2.65, 2.66, 2.71, 2.74]}, "guest_Voronoi_volume_A3": 13.1, "largest_move_of_the_host_A": 0.2, "guest_Bader_charge_e": 1.5, "segregation_energy_eV": 0.0}}, {"form": "in place of Cu, 1.6 Å from the plane (the tightest site)", "such_places_per_nm2": 7.37, "r²SCAN": {"site_without_the_guest": {"neighbours": "12 Cu at a mean 2.52 Å", "Voronoi_volume_A3": 11.3}, "guest_to_neighbours_A": {"Cu": [2.55, 2.56, 2.61, 2.61, 2.62, 2.62, 2.66, 2.66, 2.67, 2.67, 2.71, 2.74]}, "guest_Voronoi_volume_A3": 13.0, "largest_move_of_the_host_A": 0.22, "guest_Bader_charge_e": 1.5, "segregation_energy_eV": 0.15}}], "lowest_form": {"segregation_energy_eV": {"r²SCAN": -0.95, "PBEsol": -0.94, "RPBE": -0.77}, "agreement": "The methods agree on the sign. In r²SCAN, PBEsol and RPBE the boundary binds the guest. They span 0.18 eV, or 19% of the largest."}, "cohesion": {"method": "The cell is parted at the weakest cut that was found for the clean boundary (others may be as weak) by 13 Å of vacuum, with a dipole correction, and relaxed. The change in the work of separation is the guest's energy on the faces less that in its lowest form at the boundary (Rice and Wang's measure), so a positive one strengthens it and a negative one embrittles it. This is ideal brittle parting, with no plasticity, and it matters only as far as the guest gathers there. r²SCAN relaxed 3 of the potential's forms on the faces.", "lab_check": "This sort passed its lab check, of the sign of a guest's effect on cohesion in metals. Most of those measurements are loose, and the size of the change is unchecked.", "with_the_guest_in_its_lowest_form_on_or_just_under_either_face": {"form": "in place of Cu, 1.7 Å beneath the outermost plane of a face, though open to the vacuum", "r²SCAN": {"site_without_the_guest": {"neighbours": "10 Cu at a mean 2.57 Å"}, "guest_off_that_site_A": 0.38, "guest_to_neighbours_A": {"Cu": [2.64, 2.65, 2.65, 2.69, 2.7, 2.73, 2.73, 2.84, 2.88, 2.88]}, "largest_move_of_the_host_A": 0.22, "guest_Bader_charge_e": 1.52, "change_in_work_function_eV": 0.0, "segregation_energy_eV": -0.71}, "change_in_work_of_separation_eV_per_guest": {"r²SCAN": 0.24, "PBEsol": 0.27, "RPBE": 0.4}, "at_this_coverage": {"r²SCAN": {"J_m2": 0.04, "percent_of_the_clean_work": 1.1}}, "agreement": "The methods agree on the sign. In r²SCAN, PBEsol and RPBE it raises the work of separation of the boundary. They span 0.16 eV, or 40% of the largest."}, "with_the_guest_left_where_that_cut_finds_it": "the same form"}, "structure": {"about": "The lowest form at the boundary, relaxed in r²SCAN, in Å, from the guest outwards. The boundary is normal to z.", "cell": [[10.113, 0.0, 0.0], [5.057, 10.727, 0.0], [0.0, 0.0, 22.992]], "atoms": "Zr 0.00 0.00 0.00; Cu -2.64 0.01 -0.04; Cu 2.64 0.01 -0.04; Cu 0.00 2.69 0.37; Cu 0.00 -2.43 -1.21; Cu 0.01 -0.75 2.64; Cu -1.26 -2.21 1.04; Cu 1.28 -2.21 1.04; Cu -1.29 1.79 -1.68; Cu -1.26 1.38 2.05; Cu 1.27 1.38 2.05; Cu 1.29 1.79 -1.68; Cu -1.28 -0.55 -2.40; Cu 1.29 -0.55 -2.40; Cu -2.50 -2.32 -1.15; Cu 2.51 -2.32 -1.16; Cu -2.51 2.58 0.35; Cu 2.51 2.58 0.35; Cu -2.49 -0.72 2.53; Cu 2.51 -0.72 2.53; Cu 0.00 1.18 -3.80; Cu 0.00 1.15 4.17; Cu -3.79 -2.11 0.99; Cu 3.80 -2.11 0.99; Cu -3.79 1.31 1.98; Cu 3.80 1.31 1.98; Cu -1.26 -4.30 -0.16; Cu 1.27 -4.30 -0.16; Cu -3.80 1.75 -1.65; Cu -3.80 -0.54 -2.35; Cu 3.80 -0.54 -2.35; Cu 3.81 1.75 -1.65; Cu -1.27 4.20 -1.08; Cu 1.27 4.20 -1.08; Cu 0.00 3.37 3.05; Cu -1.26 -2.92 -3.30; Cu 1.27 -2.92 -3.30; Cu 0.00 -1.13 -4.51; Cu -1.26 -2.74 3.56; Cu 1.26 -2.74 3.56; Cu 0.00 3.51 -3.10; Cu 0.00 -4.22 2.06; Cu -2.54 1.18 -3.82; Cu 2.54 1.18 -3.81; Cu -1.27 4.56 1.36; Cu 1.28 4.56 1.36; Cu -2.54 1.14 4.15; Cu 2.55 1.14 4.16; Cu 5.06 0.01 -0.02; Cu 0.00 -1.16 5.04; Cu -2.54 3.35 3.06; Cu 2.54 3.35 3.05; Cu 0.00 -4.79 -2.26; Cu 2.54 -1.13 -4.52; Cu -2.54 -1.13 -4.52; Cu -2.53 -4.20 2.06; Cu 2.53 -4.20 2.06; Cu -2.54 3.51 -3.11; Cu 2.54 3.51 -3.11; Cu -5.05 -2.33 -1.17; Cu 5.06 2.59 0.35; Cu -3.79 -4.25 -0.16; Cu -2.52 -1.15 4.98; Cu 2.53 -1.15 4.98; Cu -5.05 -0.73 2.56; Cu 3.79 4.17 -1.08; Cu -3.79 -2.90 -3.27; Cu -2.52 -4.75 -2.25; Cu 2.53 -4.75 -2.25; Cu -3.78 -2.71 3.53; Cu 3.79 4.52 1.34; Cu 1.26 2.90 -5.23; Cu -1.26 2.90 -5.24; Cu 1.26 0.61 -5.96; Cu -1.27 0.61 -5.96; Cu -1.27 3.05 5.17; Cu 1.27 3.05 5.17; Cu -1.27 0.61 6.22; Cu 1.27 0.61 6.22; Cu 0.00 -3.59 -5.32; Cu 5.06 1.17 -3.81; Cu 0.00 -3.58 5.57; Cu 5.06 1.14 4.14; Cu 5.06 3.32 3.03; Cu -1.26 -5.33 4.04; Cu 1.26 -5.33 4.04; Cu -5.05 -4.17 2.04; Cu -5.06 -1.13 -4.49; Cu 1.27 -1.83 -6.51; Cu -1.27 -1.83 -6.51; Cu 5.06 3.49 -3.11; Cu 2.53 -3.60 -5.31; Cu -2.54 -3.60 -5.31; Cu 1.26 5.29 -4.28; Cu -1.26 5.29 -4.28; Cu -2.53 -3.58 5.56; Cu 2.54 -3.58 5.56; Cu 3.79 2.90 -5.25; Cu 3.79 0.61 -5.97; Cu -3.80 0.61 -5.97; Cu 3.80 3.04 5.17; Cu -5.05 -1.15 4.98; Cu -5.05 -4.74 -2.25; Cu -3.79 0.61 6.21; Cu 3.80 0.61 6.22; Cu -1.27 -1.86 7.03; Cu 1.28 -1.86 7.03; Cu -6.32 -4.25 -0.16; Cu 0.00 2.46 7.24; Cu 6.33 4.17 -1.08; Cu -3.79 -5.32 4.03; Cu -6.32 -2.90 -3.27; Cu -6.32 -2.71 3.53; Cu 3.80 -1.83 -6.52; Cu -3.80 -1.83 -6.52; Cu 3.80 5.29 -4.29; Cu 0.00 2.35 -7.52; Cu 6.33 4.52 1.34; Cu 0.00 4.71 -6.37; Cu 0.00 -0.26 -7.95; Cu 0.00 4.85 6.30; Cu 2.53 2.46 7.24; Cu -2.53 2.47 7.24; Cu -5.06 -3.59 -5.30; Cu -3.79 -1.85 7.01; Cu 3.80 -1.85 7.01; Cu 0.00 -0.09 8.23; Cu 2.52 2.36 -7.52; Cu -2.53 2.35 -7.52; Cu -5.05 -3.58 5.54; Cu 2.52 4.71 -6.37; Cu -2.53 4.71 -6.37; Cu 2.53 -0.26 -7.95; Cu -2.53 -0.26 -7.95; Cu -2.53 4.85 6.30; Cu 2.53 4.85 6.30; Cu 1.26 -4.11 -7.39; Cu -1.27 -4.11 -7.39; Cu -2.53 -0.08 8.23; Cu 2.53 -0.08 8.23; Cu 6.32 2.90 -5.25; Cu 6.32 3.04 5.17; Cu -1.27 -4.17 7.73; Cu 1.27 -4.17 7.73; Cu 5.06 2.46 7.24; Cu -6.32 -5.32 4.04; Cu -3.80 -4.11 -7.39; Cu 1.26 -2.22 -8.93; Cu -1.27 -2.22 -8.93; Cu 6.32 5.29 -4.29; Cu 5.05 2.35 -7.52; Cu 5.06 4.71 -6.38; Cu -5.06 -0.26 -7.95; Cu 5.06 4.85 6.30; Cu 0.00 -2.46 9.16; Cu 1.26 1.77 9.25; Cu -1.27 1.77 9.25; Cu 1.26 4.25 8.43; Cu -1.27 4.25 8.43; Cu -3.79 -4.16 7.72; Cu 1.26 1.13 -9.49; Cu -1.27 1.13 -9.49; Cu -5.06 -0.09 8.24; Cu 1.26 4.45 -8.51; Cu -1.27 4.45 -8.51; Cu 2.53 -2.46 9.17; Cu -2.53 -2.46 9.17; Cu 3.79 -2.22 -8.93; Cu -3.80 -2.22 -8.93; Cu 3.79 1.77 9.25; Cu -3.80 1.77 9.25; Cu 3.79 4.25 8.43; Cu 3.79 1.13 -9.49; Cu -3.80 1.13 -9.49; Cu 3.79 4.45 -8.51; Cu 1.26 -0.66 10.31; Cu -1.27 -0.66 10.31; Cu 0.00 -4.23 -9.57; Cu -6.32 -4.11 -7.39; Cu 0.00 -0.91 -10.55; Cu 0.00 3.15 -10.13; Cu -5.06 -2.45 9.16; Cu 2.53 -4.23 -9.57; Cu -2.53 -4.23 -9.57; Cu -6.32 -4.16 7.73; Cu 2.53 -0.91 -10.55; Cu -2.53 -0.91 -10.55; Cu 2.53 3.15 -10.13; Cu -2.53 3.15 -10.13; Cu 0.00 -4.75 9.90; Cu 3.79 -0.66 10.31; Cu -3.79 -0.66 10.31; Cu 0.00 3.54 10.44; Cu 2.53 -4.75 9.89; Cu -2.53 -4.75 9.89; Cu 2.52 3.54 10.44; Cu -2.53 3.54 10.44; Cu 6.32 4.25 8.44; Cu 0.00 1.25 11.32; Cu 6.32 4.45 -8.51; Cu -5.06 -4.23 -9.57; Cu 2.52 1.25 11.32; Cu -2.53 1.25 11.32; Cu -5.06 -0.91 -10.55; Cu 5.05 3.15 -10.13; Cu 1.26 -3.01 11.45; Cu -1.27 -3.01 11.45; Cu -5.06 -4.75 9.89; Cu 5.05 3.54 10.44; Cu 1.26 5.11 -11.11; Cu -1.27 5.11 -11.11; Cu -3.79 -3.01 11.45; Cu 5.05 1.25 11.32; Cu 3.79 5.11 -11.11; Cu -6.32 -3.01 11.45; Cu 6.32 5.11 -11.11"}, "run_times": ["relaxations with the learned potential PET-MAD, which propose the guest's sites, 3 runs (108 to 216 atoms): 88 to 368 s each on 16 vCPUs (AMD EPYC).", "r²SCAN relaxation, 4 runs (108 to 109 atoms): 95 to 267 s each on 8 vCPUs (AMD EPYC).", "r²SCAN single point, with a search for lower electronic states, in the DFT code, 2 runs (108 atoms): 354 to 514 s each on 16 vCPUs (AMD EPYC).", "PBEsol stresses of the perfect crystal, for its lattice, in the DFT code (1 atoms): 4 s on 16 vCPUs (AMD EPYC).", "PBEsol single point, with a search for lower electronic states, in the DFT code, 2 runs (108 atoms): 319 to 585 s each on 8 vCPUs (AMD EPYC).", "RPBE stresses of the perfect crystal, for its lattice, in the DFT code (1 atoms): 5 s on 16 vCPUs (AMD EPYC).", "RPBE single point, with a search for lower electronic states, in the DFT code, 2 runs (108 atoms): 466 to 680 s each on 8 vCPUs (AMD EPYC, Intel Xeon).", "r²SCAN relaxation, 9 runs (216 atoms): 250 to 1,089 s each on 16 vCPUs (AMD EPYC 9755, Intel Xeon).", "r²SCAN single point, with a search for lower electronic states, in the DFT code, 2 runs (216 atoms): 58 to 85 s each on one H200.", "r²SCAN single point, with a search for lower electronic states, in the DFT code, 7 runs (216 atoms): 801 to 2,661 s each on 32 vCPUs (AMD EPYC, AMD EPYC 9755, Intel Xeon).", "PBEsol single point, with a search for lower electronic states, in the DFT code (216 atoms): 1,856 s on 16 vCPUs (Intel Xeon).", "PBEsol single point, with a search for lower electronic states, in the DFT code, 2 runs (216 atoms): 36 to 44 s each on one H200.", "RPBE single point, with a search for lower electronic states, in the DFT code (216 atoms): 2,185 s on 16 vCPUs (Intel Xeon).", "RPBE single point, with a search for lower electronic states, in the DFT code, 2 runs (216 atoms): 36 to 41 s each on one H200.", "r²SCAN relaxation (216 atoms): 21 s on one H200.", "r²SCAN relaxation, 4 runs (216 atoms): 17 to 21 s each on one H100.", "r²SCAN relaxation (216 atoms): 302 s on 32 vCPUs (AMD EPYC).", "r²SCAN single point, with a search for lower electronic states, in the DFT code, 2 runs (216 atoms): 94 to 97 s each on one H100.", "PBEsol single point, with a search for lower electronic states, in the DFT code (216 atoms): 51 s on one H100.", "RPBE single point, with a search for lower electronic states, in the DFT code (216 atoms): 51 s on one H100."]}